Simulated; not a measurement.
{"material": "Fd-3m HfW₂(111) on Pnnm FeSe₂(010)", "family": "metals on semiconductors and insulators", "design": {"substrate": "FeSe2", "film": "HfW2", "fit": 1}, "method": "One abrupt interface between two stoichiometric slabs in vacuum, at 0 K, with the film strained to the substrate. Indices are on the axes of each space group's standard setting. Each crystal was relaxed beforehand in r²SCAN+rVV10 in VASP. The learned potential PET-MAD ranked its faces and endings, and with D3 chose the arrangement, and but for magnetic metals and some other magnets set the film's thinning and inner displacements and each slab's far face, which DFT holds as they are. r²SCAN+rVV10 in our DFT code (PAW, 480 eV, dipole correction) relaxed up to 6 Å on each side of the interface, and the same atoms of each slab alone, for up to three pairs of endings. The values are those of the pair with the highest work of separation less the cost of its two cuts, which is the potential's less what the bare slabs gain in DFT. Band edges are those of the unstrained bulk crystals in HSE06, plus any spin–orbit shift, lined up by the atoms' potentials in each slab's middle, and followed to the interface along any field there. The spin–orbit shifts of FeSe₂ are from r²SCAN in VASP.", "check_against_measurements": {"summary": "The barriers were compared with published measurements on 249 pairs, whatever face was measured and with a pair's two barriers related by its measured gap, and were 0.45 eV off for electrons and 0.53 for holes (root mean square), with the largest misses on wide gaps. Their differences between two substrates under one metal beat predicting none, though for electrons only narrowly without the gaps of over 5 eV, but those between two metals on one substrate didn't: they were 0.44 eV off against 0.38, though 70% of those measured at 0.2 eV or more had the right sign. The works were compared with those of 62 pairs, mostly from liquid drops on ceramics or glass and then raised by 28% (the median by which the solid metals' calculated surface energies exceed their liquids' measured surface tensions), and were 0.76 J/m² too high on average, most of all on nitrides, SiC and diamond, and their differences were worse than predicting none (1.04 against 0.54 J/m²). The dipole is unchecked. Where two metals' barriers were calculated to differ by 0.65 eV or more, the measured difference was typically a third of that, so a ranking of metals is the calculation's, and may not hold in real contacts. The 25 electron barriers that were calculated at 0.6 eV or less, with 1.5 eV or more for holes, were 0.5 eV too low on average. About a fifth of the library was added after this comparison: most of its magnets, ordered alloys and semimetals, every crystal of over 24 atoms, and those with Pr, Nd or a noble gas. Eleven electron barriers with those metals, seven of them Cr's, were then 0.77 eV off, or 0.43 without Cr on BN, which was 2.2 eV too low. Three more were stopped unfinished.", "properties": {"electron barrier": {"bar": "missed, with an error in a change of substrate of 0.63 eV, against a bar of 0.40 and 1.31 for predicting no change", "least_change_taken_as_resolved": "0.65 eV"}, "hole barrier": {"bar": "missed, with an error in a change of substrate of 0.80 eV, against a bar of 0.40 and 1.71 for predicting no change", "least_change_taken_as_resolved": "0.8 eV"}}, "failed": {"a barrier's change between two metals on one substrate": "an error of 0.44 eV, against a bar of 0.40 and 0.38 for predicting no change", "work of separation": "an error in a change of 1.04 J/m², against a bar of 0.45 and 0.54 for predicting no change"}}, "known_limit": "Against measurements of liquid metals on crystals with a gap, this method's works of separation did worse than predicting no change. They are those of ideal, clean faces, and can be many times the measured ones, above all on diamond, SiC and nitrides.", "warnings": ["Nothing tests how far the two crystals would react in time, or whether this interface could be grown. Other faces, endings or oxygen contents can give very different values."], "caution": "Some of these results are doubtful; see the notes after them.", "substrate": {"formula": "FeSe2", "space_group": "Pnnm", "lattice_lengths_A": [4.77, 5.745, 3.572], "face": "(010)", "cells_in_the_ending": 1, "outer_planes_before_relaxing": "Se, Fe at 0.8 Å, Se at 1.5 Å, Se at 2.9 Å", "on_the_relaxed_bare_face": "each element's outermost atom lies at a depth of 0.0 Å for Se and 0.9 Å for Fe", "hse06_gap_eV": 1.55, "r2scan_rvv10_gap_without_spin_orbit_coupling_eV": 0.79, "spin_orbit_coupling_included": true, "bare_ionisation_energy_eV": 5.53, "bare_electron_affinity_eV": 3.98}, "film": {"formula": "HfW2", "space_group": "Fd-3m", "lattice_lengths_A": [7.558, 7.558, 7.558], "face": "(111)", "cells_in_the_ending": 1, "outer_planes_before_relaxing": "Hf, W at 0.5 Å, Hf at 1.1 Å, W₃ at 2.7 Å", "on_the_relaxed_bare_face": "each element's outermost atom lies at a depth of 0.0 Å for Hf and 0.5 Å for W", "note": "The lattice lengths are the unstrained crystal's, and the bare levels the strained film's.", "bare_work_function_eV": 3.68}, "fit": "4 cells of HfW₂(111) on 6 of FeSe₂(010), with [1-21] along [100], in 102.2 Å² and 216 atoms; the film is strained by +3.1% and +0.2% in the plane and −0.9% along its normal", "values": {"electron_barrier_eV": 0.88, "hole_barrier_eV": 0.68, "work_of_separation_J_per_m2": 3.49, "shortest_distance_across_A": 2.43, "interface_dipole_eV": -1.18}, "standard_errors": {}, "definitions": {"electron_barrier_eV": "The substrate's conduction edge less the Fermi level.", "hole_barrier_eV": "The Fermi level less the substrate's valence edge.", "work_of_separation_J_per_m2": "The energy to part the interface into two relaxed slabs, with the film still strained.", "shortest_distance_across_A": "The shortest distance between an atom of the substrate and one of the film.", "interface_dipole_eV": "How far joining raises the film's levels against the substrate's, from where a common vacuum level puts them."}, "search": ["the learned potential PET-MAD, with D3's dispersion, relaxed 48 placings of 3 pairs of endings, and has a work of separation of 3.33 J/m² for this one", "FeSe₂ ends, before relaxing and in one cell of its face, in Se, Fe at 0.8 Å, Se at 1.5 Å, Se at 2.9 Å", "HfW₂ ends, before relaxing and in one cell of its face, in Hf, W at 0.5 Å, Hf at 1.1 Å, W₃ at 2.7 Å"], "other_endings": ["in the same DFT with HfW₂ ending in W₃, Hf at 1.6 Å, W at 2.2 Å, Hf at 2.7 Å, which ranks 0.53 J/m² behind: electron barrier 0.84 eV, hole barrier 0.71 eV, dipole +0.21 eV and work of separation 2.96 J/m², with a bare work function of 5.03 eV for HfW₂ and W–Se nearest across (its joined cell's furthest atom, of Se, moved 1.01 Å; less sure, for states deep in a bare slab's gap)", "in the same DFT with HfW₂ ending in Hf, W₃ at 1.6 Å, which ranks 0.57 J/m² behind: electron barrier 0.98 eV, hole barrier 0.57 eV, dipole −1.89 eV and work of separation 3.17 J/m², with a bare work function of 3.07 eV for HfW₂ and Hf–Se nearest across (its joined cell's furthest atom, of Se, moved 0.83 Å; less sure, for states deep in a bare slab's gap)"], "bonding": "shortest distance across 2.43 Å (W–Se, the film's atom first); contacts within 1.17 times their covalent radii and 0.7 Å of both atoms' shortest: W–Se 5.9 per nm² at 2.43–2.85 Å, Hf–Se 17.6 per nm² at 2.58–3.14 Å, W–Fe 3.9 per nm² at 2.63–2.93 Å, Hf–Fe 3.9 per nm² at 2.77–2.80 Å", "structure": {"cell_A": [[0.0, 9.541, 0.0], [-10.715, 0.0, 0.0], [0.0, 0.0, 48.0]], "symbols": "Se Fe Se Se Fe Se Se Fe Se Se Fe Se Se Fe Se Se Fe Se Se Fe Se Se Fe Se Se Fe Se Se Fe Se Se Fe Se Se Fe Se Se Fe Se Se Fe Se Se Fe Se Se Fe Se Se Fe Se Se Fe Se Se Fe Se Se Fe Se Se Fe Se Se Fe Se Se Fe Se Se Fe Se Se Fe Se Se Fe Se Se Fe Se Se Fe Se Se Fe Se Se Fe Se Se Fe Se Se Fe Se Se Fe Se Se Fe Se Se Fe Se Se Fe Se Se Fe Se Se Fe Se Se Fe Se Se Fe Se Se Fe Se Se Fe Se Se Fe Se Se Fe Se Se Fe Se Se Fe Se Se Fe Se Se Fe Se W W W Hf W Hf W W W Hf W Hf W W W Hf W Hf W W W Hf W Hf W W W Hf W Hf W W W Hf W Hf W W W Hf W Hf W W W Hf W Hf W W W Hf W Hf W W W Hf W Hf W W W Hf W Hf W W W Hf W Hf", "substrate_atoms": 144, "positions_from_the_learned_potential_A": [[-7.14, 3.74, 6.89], [-5.36, 2.48, 7.79], [-7.14, 1.02, 8.37], [-5.36, 3.42, 9.8], [-7.14, 9.53, 10.55], [-5.36, 1.37, 11.3], [-7.14, 3.75, 12.67], [-5.36, 2.39, 13.42], [-7.14, 1.02, 14.17], [-5.36, 3.4, 15.54], [-7.14, 0.0, 16.29], [-5.36, 1.37, 17.04], [-7.14, 3.75, 18.41], [-5.36, 2.39, 19.16], [-7.14, 1.02, 19.91], [-5.36, 3.4, 21.29], [-7.14, 0.0, 22.04], [-5.36, 1.37, 22.79], [-7.16, 3.76, 24.15], [-5.36, 2.4, 24.91], [-7.14, 1.03, 25.65], [-5.38, 3.55, 26.94], [-6.99, 9.5, 27.73], [-5.29, 1.28, 28.4], [-7.14, 8.51, 6.89], [-5.36, 7.25, 7.79], [-7.14, 5.79, 8.37], [-5.36, 8.19, 9.8], [-7.14, 4.76, 10.55], [-5.36, 6.14, 11.3], [-7.14, 8.52, 12.67], [-5.36, 7.16, 13.42], [-7.14, 5.79, 14.17], [-5.36, 8.17, 15.54], [-7.14, 4.77, 16.29], [-5.36, 6.14, 17.04], [-7.14, 8.52, 18.41], [-5.36, 7.16, 19.16], [-7.14, 5.79, 19.91], [-5.36, 8.17, 21.29], [-7.14, 4.77, 22.04], [-5.36, 6.14, 22.79], [-7.13, 8.52, 24.16], [-5.35, 7.16, 24.92], [-7.15, 5.78, 25.68], [-5.26, 8.19, 27.01], [-7.22, 4.64, 27.76], [-5.52, 5.98, 28.73], [-3.57, 3.74, 6.89], [-1.79, 2.48, 7.79], [-3.57, 1.02, 8.37], [-1.79, 3.42, 9.8], [-3.57, 9.53, 10.55], [-1.79, 1.37, 11.3], [-3.57, 3.75, 12.67], [-1.79, 2.39, 13.42], [-3.57, 1.02, 14.17], [-1.79, 3.4, 15.54], [-3.57, 0.0, 16.29], [-1.79, 1.37, 17.04], [-3.57, 3.75, 18.41], [-1.79, 2.39, 19.16], [-3.57, 1.02, 19.91], [-1.79, 3.4, 21.29], [-3.57, 0.0, 22.04], [-1.79, 1.37, 22.79], [-3.57, 3.76, 24.15], [-1.79, 2.39, 24.92], [-3.56, 1.03, 25.66], [-1.87, 3.42, 27.02], [-3.52, 9.5, 27.78], [-1.61, 1.21, 28.73], [-3.57, 8.51, 6.89], [-1.79, 7.25, 7.79], [-3.57, 5.79, 8.37], [-1.79, 8.19, 9.8], [-3.57, 4.76, 10.55], [-1.79, 6.14, 11.3], [-3.57, 8.52, 12.67], [-1.79, 7.16, 13.42], [-3.57, 5.79, 14.17], [-1.79, 8.17, 15.54], [-3.57, 4.77, 16.29], [-1.79, 6.14, 17.04], [-3.57, 8.52, 18.41], [-1.79, 7.16, 19.16], [-3.57, 5.79, 19.91], [-1.79, 8.17, 21.29], [-3.57, 4.77, 22.04], [-1.79, 6.14, 22.79], [-3.57, 8.53, 24.15], [-1.78, 7.17, 24.9], [-3.57, 5.8, 25.66], [-1.75, 8.32, 26.94], [-3.62, 4.73, 27.78], [-1.85, 6.06, 28.4], [-0.0, 3.74, 6.89], [-8.93, 2.48, 7.79], [-0.0, 1.02, 8.37], [-8.93, 3.42, 9.8], [-0.0, 9.53, 10.55], [-8.93, 1.37, 11.3], [0.0, 3.75, 12.67], [-8.93, 2.39, 13.42], [0.0, 1.02, 14.17], [-8.93, 3.4, 15.54], [0.0, 0.0, 16.29], [-8.93, 1.37, 17.04], [0.0, 3.75, 18.41], [-8.93, 2.39, 19.16], [0.0, 1.02, 19.91], [-8.93, 3.4, 21.29], [0.0, 0.0, 22.04], [-8.93, 1.37, 22.79], [-0.01, 3.75, 24.16], [-8.95, 2.37, 24.92], [-10.7, 1.02, 25.68], [-9.02, 3.41, 27.02], [-10.63, 9.41, 27.75], [-8.77, 1.09, 28.72], [-0.0, 8.51, 6.89], [-8.93, 7.25, 7.79], [-0.0, 5.79, 8.37], [-8.93, 8.19, 9.8], [-0.0, 4.76, 10.55], [-8.93, 6.14, 11.3], [0.0, 8.52, 12.67], [-8.93, 7.16, 13.42], [0.0, 5.79, 14.17], [-8.93, 8.17, 15.54], [0.0, 4.77, 16.29], [-8.93, 6.14, 17.04], [0.0, 8.52, 18.41], [-8.93, 7.16, 19.16], [0.0, 5.79, 19.91], [-8.93, 8.17, 21.29], [0.0, 4.77, 22.04], [-8.93, 6.14, 22.79], [-10.7, 8.53, 24.15], [-8.91, 7.14, 24.92], [-10.71, 5.8, 25.65], [-8.83, 8.18, 27.02], [-0.15, 4.74, 27.74], [-9.07, 5.88, 28.72], [-3.59, 0.74, 41.11], [-0.86, 0.75, 41.11], [-2.23, 3.19, 41.09], [-10.26, 3.16, 39.66], [-2.23, 1.57, 39.03], [-10.26, 9.53, 38.53], [-0.89, 2.38, 36.89], [-8.93, 2.38, 36.89], [-2.23, 9.54, 36.89], [-10.27, 0.01, 35.26], [-10.25, 3.19, 34.71], [-2.22, 1.6, 34.21], [-8.9, 4.01, 32.51], [-0.85, 3.99, 32.53], [-10.25, 1.62, 32.52], [-2.22, 1.65, 31.17], [-4.91, 9.51, 30.41], [-10.16, 3.26, 29.9], [-8.95, 0.74, 41.11], [-6.22, 0.75, 41.11], [-7.59, 3.19, 41.09], [-4.91, 3.16, 39.66], [-7.58, 1.57, 39.03], [-4.91, 9.53, 38.53], [-6.25, 2.38, 36.89], [-3.57, 2.38, 36.89], [-7.59, 9.54, 36.89], [-4.91, 0.01, 35.26], [-4.91, 3.19, 34.72], [-7.58, 1.6, 34.18], [-3.56, 3.99, 32.56], [-6.23, 3.99, 32.55], [-4.91, 1.6, 32.51], [-7.56, 1.65, 31.02], [-10.4, 0.05, 30.35], [-4.87, 3.41, 29.9], [-6.27, 5.51, 41.11], [-3.54, 5.52, 41.11], [-4.91, 7.96, 41.09], [-2.23, 7.93, 39.66], [-4.91, 6.34, 39.03], [-2.23, 4.76, 38.53], [-3.57, 7.15, 36.89], [-0.89, 7.15, 36.89], [-4.91, 4.76, 36.89], [-2.23, 4.78, 35.26], [-2.23, 7.96, 34.72], [-4.91, 6.37, 34.21], [-0.9, 8.76, 32.55], [-3.57, 8.76, 32.56], [-2.23, 6.37, 32.51], [-4.91, 6.42, 31.17], [-7.45, 4.82, 30.34], [-2.26, 8.18, 29.91], [-0.91, 5.51, 41.11], [-8.9, 5.52, 41.11], [-10.27, 7.96, 41.09], [-7.58, 7.93, 39.66], [-10.26, 6.34, 39.03], [-7.59, 4.76, 38.53], [-8.92, 7.15, 36.89], [-6.25, 7.15, 36.89], [-10.26, 4.76, 36.89], [-7.59, 4.78, 35.26], [-7.6, 7.96, 34.71], [-10.27, 6.37, 34.17], [-6.28, 8.76, 32.53], [-8.95, 8.78, 32.51], [-7.6, 6.39, 32.52], [-10.29, 6.42, 31.02], [-2.21, 4.74, 30.41], [-7.67, 8.03, 29.91]], "relaxed_positions_A": [[-7.14, 3.74, 6.89], [-5.36, 2.48, 7.79], [-7.14, 1.02, 8.37], [-5.36, 3.42, 9.8], [-7.14, 9.53, 10.55], [-5.36, 1.37, 11.3], [-7.14, 3.75, 12.67], [-5.36, 2.39, 13.42], [-7.14, 1.02, 14.17], [-5.36, 3.4, 15.54], [-7.14, 0.0, 16.29], [-5.36, 1.37, 17.04], [-7.14, 3.75, 18.41], [-5.36, 2.39, 19.16], [-7.14, 1.02, 19.91], [-5.36, 3.4, 21.29], [-7.14, 0.0, 22.04], [-5.36, 1.37, 22.79], [-7.16, 3.76, 24.16], [-5.36, 2.4, 24.92], [-7.14, 1.03, 25.65], [-5.38, 3.54, 26.97], [-7.02, 9.51, 27.73], [-5.32, 1.26, 28.42], [-7.14, 8.51, 6.89], [-5.36, 7.25, 7.79], [-7.14, 5.79, 8.37], [-5.36, 8.19, 9.8], [-7.14, 4.76, 10.55], [-5.36, 6.14, 11.3], [-7.14, 8.52, 12.67], [-5.36, 7.16, 13.42], [-7.14, 5.79, 14.17], [-5.36, 8.17, 15.54], [-7.14, 4.77, 16.29], [-5.36, 6.14, 17.04], [-7.14, 8.52, 18.41], [-5.36, 7.16, 19.16], [-7.14, 5.79, 19.91], [-5.36, 8.17, 21.29], [-7.14, 4.77, 22.04], [-5.36, 6.14, 22.79], [-7.13, 8.53, 24.15], [-5.35, 7.16, 24.91], [-7.16, 5.8, 25.67], [-5.28, 8.17, 27.03], [-7.22, 4.63, 27.76], [-5.55, 6.02, 28.67], [-3.57, 3.74, 6.89], [-1.79, 2.48, 7.79], [-3.57, 1.02, 8.37], [-1.79, 3.42, 9.8], [-3.57, 9.53, 10.55], [-1.79, 1.37, 11.3], [-3.57, 3.75, 12.67], [-1.79, 2.39, 13.42], [-3.57, 1.02, 14.17], [-1.79, 3.4, 15.54], [-3.57, 0.0, 16.29], [-1.79, 1.37, 17.04], [-3.57, 3.75, 18.41], [-1.79, 2.39, 19.16], [-3.57, 1.02, 19.91], [-1.79, 3.4, 21.29], [-3.57, 0.0, 22.04], [-1.79, 1.37, 22.79], [-3.57, 3.76, 24.15], [-1.79, 2.39, 24.91], [-3.56, 1.05, 25.67], [-1.86, 3.4, 27.03], [-3.52, 9.52, 27.8], [-1.59, 1.25, 28.67], [-3.57, 8.51, 6.89], [-1.79, 7.25, 7.79], [-3.57, 5.79, 8.37], [-1.79, 8.19, 9.8], [-3.57, 4.76, 10.55], [-1.79, 6.14, 11.3], [-3.57, 8.52, 12.67], [-1.79, 7.16, 13.42], [-3.57, 5.79, 14.17], [-1.79, 8.17, 15.54], [-3.57, 4.77, 16.29], [-1.79, 6.14, 17.04], [-3.57, 8.52, 18.41], [-1.79, 7.16, 19.16], [-3.57, 5.79, 19.91], [-1.79, 8.17, 21.29], [-3.57, 4.77, 22.04], [-1.79, 6.14, 22.79], [-3.58, 8.53, 24.15], [-1.79, 7.17, 24.92], [-3.58, 5.82, 25.67], [-1.76, 8.31, 26.97], [-3.63, 4.75, 27.8], [-1.82, 6.03, 28.42], [-0.0, 3.74, 6.89], [-8.93, 2.48, 7.79], [-0.0, 1.02, 8.37], [-8.93, 3.42, 9.8], [-0.0, 9.53, 10.55], [-8.93, 1.37, 11.3], [0.0, 3.75, 12.67], [-8.93, 2.39, 13.42], [0.0, 1.02, 14.17], [-8.93, 3.4, 15.54], [0.0, 0.0, 16.29], [-8.93, 1.37, 17.04], [0.0, 3.75, 18.41], [-8.93, 2.39, 19.16], [0.0, 1.02, 19.91], [-8.93, 3.4, 21.29], [0.0, 0.0, 22.04], [-8.93, 1.37, 22.79], [-0.01, 3.76, 24.15], [-8.95, 2.38, 24.92], [-10.7, 1.03, 25.67], [-9.03, 3.39, 27.04], [-10.64, 9.4, 27.76], [-8.79, 1.09, 28.71], [-0.0, 8.51, 6.89], [-8.93, 7.25, 7.79], [-0.0, 5.79, 8.37], [-8.93, 8.19, 9.8], [-0.0, 4.76, 10.55], [-8.93, 6.14, 11.3], [0.0, 8.52, 12.67], [-8.93, 7.16, 13.42], [0.0, 5.79, 14.17], [-8.93, 8.17, 15.54], [0.0, 4.77, 16.29], [-8.93, 6.14, 17.04], [0.0, 8.52, 18.41], [-8.93, 7.16, 19.16], [0.0, 5.79, 19.91], [-8.93, 8.17, 21.29], [0.0, 4.77, 22.04], [-8.93, 6.14, 22.79], [-10.7, 8.53, 24.16], [-8.91, 7.15, 24.92], [-10.71, 5.8, 25.65], [-8.83, 8.16, 27.04], [-0.12, 4.74, 27.73], [-9.06, 5.86, 28.71], [-3.59, 0.69, 41.1], [-0.86, 0.69, 41.1], [-2.23, 3.14, 41.08], [-10.26, 3.11, 39.65], [-2.23, 1.52, 39.02], [-10.26, 9.47, 38.52], [-0.89, 2.33, 36.88], [-8.93, 2.33, 36.88], [-2.23, 9.48, 36.88], [-10.27, -0.05, 35.25], [-10.26, 3.14, 34.71], [-2.23, 1.55, 34.21], [-8.9, 3.95, 32.53], [-0.86, 3.94, 32.54], [-10.26, 1.56, 32.55], [-2.23, 1.59, 31.15], [-4.91, 9.42, 30.38], [-10.18, 3.19, 29.92], [-8.95, 0.69, 41.1], [-6.22, 0.69, 41.1], [-7.59, 3.14, 41.08], [-4.91, 3.11, 39.65], [-7.58, 1.52, 39.02], [-4.91, 9.47, 38.52], [-6.25, 2.33, 36.88], [-3.57, 2.33, 36.88], [-7.59, 9.48, 36.88], [-4.91, -0.05, 35.25], [-4.91, 3.13, 34.72], [-7.59, 1.55, 34.17], [-3.56, 3.93, 32.56], [-6.24, 3.93, 32.57], [-4.9, 1.54, 32.53], [-7.56, 1.57, 31.05], [-10.39, -0.01, 30.37], [-4.92, 3.39, 29.88], [-6.27, 5.46, 41.1], [-3.54, 5.46, 41.1], [-4.91, 7.91, 41.08], [-2.23, 7.88, 39.65], [-4.91, 6.29, 39.02], [-2.23, 4.7, 38.52], [-3.57, 7.1, 36.88], [-0.89, 7.1, 36.88], [-4.91, 4.71, 36.88], [-2.23, 4.72, 35.25], [-2.23, 7.9, 34.72], [-4.91, 6.32, 34.21], [-0.9, 8.7, 32.57], [-3.57, 8.7, 32.56], [-2.24, 6.31, 32.53], [-4.9, 6.36, 31.14], [-7.47, 4.76, 30.37], [-2.22, 8.16, 29.88], [-0.91, 5.46, 41.1], [-8.9, 5.46, 41.1], [-10.27, 7.91, 41.08], [-7.58, 7.88, 39.65], [-10.26, 6.29, 39.02], [-7.59, 4.7, 38.52], [-8.92, 7.1, 36.88], [-6.25, 7.1, 36.88], [-10.27, 4.71, 36.88], [-7.59, 4.72, 35.25], [-7.59, 7.91, 34.71], [-10.27, 6.32, 34.17], [-6.27, 8.72, 32.54], [-8.95, 8.72, 32.53], [-7.59, 6.33, 32.55], [-10.3, 6.35, 31.05], [-2.23, 4.65, 30.38], [-7.67, 7.96, 29.92]], "largest_force_eV_per_A": 0.049}, "notes_on_the_results": {"warnings": ["Alone, the slab of FeSe₂ has states deep in its gap, as a face that isn't fully reconstructed does. Its bare levels, the dipole and the work may therefore be far from a real surface's, and so may the line-up where the crystals hardly bond.", "The comparison with measurements had no search of the whole zone, and took every spin–orbit shift from r²SCAN, so it doesn't test how the edges of FeSe₂ are found here."]}, "run_times": ["structure search with the learned potential PET-MAD and D3 (216 atoms): 461 s on 16 vCPUs (AMD EPYC).", "r²SCAN+rVV10 potentials and edges of a bulk crystal in our DFT code (6 atoms): 6 s on 16 vCPUs (AMD EPYC).", "HSE06 band edges of a bulk crystal in our DFT code (6 atoms): 12 s on 16 vCPUs (AMD EPYC).", "r²SCAN+rVV10 relaxation of a slab in our DFT code, 8 runs (72 to 216 atoms): 71 to 3,776 s each on 16 vCPUs (AMD EPYC).", "r²SCAN+rVV10 single point of a slab in our DFT code, 3 runs (216 atoms): 542 to 729 s each on 60 vCPUs (Intel Xeon).", "r²SCAN+rVV10 single point of a slab in our DFT code, 4 runs (72 to 144 atoms): 88 to 349 s each on 16 vCPUs (AMD EPYC).", "HSE06 band edges of FeSe₂, at listed points and over the zone, in our DFT code (6 atoms): 11 s on 16 vCPUs (AMD EPYC)."]}